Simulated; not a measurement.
{"series": "Adsorption of Pt(MeCp)Me3 on NHx-ended nitrides", "what_changes": "the nitride", "about": "These values are gathered from the members' own records, and the series may have further members that aren't given here. A pair of members is compared in the methods that have both. The methods disagree on it if two put it in opposite orders, each by more than any stated margin, and it's otherwise too close to tell if one is within that margin. Signs are counted likewise. A percentage is null where the mean size is within the margin. Agreement between methods doesn't show that they're right.", "quantities": [{"quantity": "adsorption energy, in eV", "methods_and_checks": ["Plane-wave PAW DFT, with one adsorbate in a periodic slab's cell. A learned potential proposed the poses, r²SCAN+rVV10 relaxed the best, and the other functionals took its lowest structure, which they relaxed again on metals and left as it was elsewhere, so another form may be lower in them. Each value is for the lowest structure found in which the adsorbate stays whole, counted from the clean slab and the free adsorbate, and is negative for binding. A member that reacted in every start, or in effect in its lowest structure, is missing. Reactions weren't searched for and no barrier was calculated, so a member with no remark on a lower product may be only metastable too. Members can also differ in their cell, as each one's coverage shows, and unlike surfaces in their slab's thickness and in how fully they're ended."], "members": [{"member": "AlN(0001), with NH₂ on three in four of the top Al atoms and NH₃ on the rest", "note": "1.0 per nm²; no bond to the surface; its class is unchecked against measurements", "r²SCAN+rVV10": -0.62, "rev-vdW-DF2": -0.53, "RPBE-D3": -0.64, "HSE06-D3": -0.68, "ωB97M-V": -0.7}, {"member": "β-Si₃N₄(0001) with 6.0 NH₂ and 6.0 NH per nm²", "note": "0.7 per nm²; no bond to the surface; its class is unchecked against measurements", "r²SCAN+rVV10": -0.63, "rev-vdW-DF2": -0.52, "RPBE-D3": -0.65, "HSE06-D3": -0.7, "ωB97M-V": -0.69}, {"member": "TiN(111), with a full layer of NH in the places of the next N", "note": "1.1 per nm²; no bond to the surface; its class is unchecked against measurements", "r²SCAN+rVV10": -0.73, "rev-vdW-DF2": -0.62, "vdW-DF2": -0.63}, {"member": "GaN(0001), with NH₂ on three in four of the top Ga atoms and NH₃ on the rest", "note": "1.0 per nm²; no bond to the surface; its class is unchecked against measurements", "r²SCAN+rVV10": -0.63, "rev-vdW-DF2": -0.52, "RPBE-D3": -0.61, "HSE06-D3": -0.67, "ωB97M-V": -0.69}, {"member": "θ-TaN(0001), with a full layer of NH in the places of the next N", "note": "1.1 per nm²; no bond to the surface; its class is unchecked against measurements", "r²SCAN+rVV10": -0.75, "rev-vdW-DF2": -0.62, "vdW-DF2": -0.63}], "agreement": {"margin": 0.05, "all methods": {"on_each_member's_sign": {"agree": 5, "disagree": 0}, "on_each_pair's_order": {"agree": 6, "disagree": 0, "too_close_to_tell": 4}}, "rev-vdW-DF2 against r²SCAN+rVV10": {"on_each_member's_sign": {"agree": 5, "disagree": 0}, "on_each_pair's_order": {"agree": 6, "disagree": 0, "too_close_to_tell": 4}, "mean_difference": 0.11, "mean_absolute_difference_as_percent_of_the_mean_size": 16.4, "mean_absolute_difference_in_changes_between_members_as_percent_of_their_mean_size": 22.2}, "RPBE-D3 against r²SCAN+rVV10": {"on_each_member's_sign": {"agree": 3, "disagree": 0}, "on_each_pair's_order": {"agree": 0, "disagree": 0, "too_close_to_tell": 3}, "mean_difference": -0.00667, "mean_absolute_difference_as_percent_of_the_mean_size": 3.2, "mean_absolute_difference_in_changes_between_members_as_percent_of_their_mean_size": null}, "HSE06-D3 against r²SCAN+rVV10": {"on_each_member's_sign": {"agree": 3, "disagree": 0}, "on_each_pair's_order": {"agree": 0, "disagree": 0, "too_close_to_tell": 3}, "mean_difference": -0.0567, "mean_absolute_difference_as_percent_of_the_mean_size": 9.0, "mean_absolute_difference_in_changes_between_members_as_percent_of_their_mean_size": null}, "ωB97M-V against r²SCAN+rVV10": {"on_each_member's_sign": {"agree": 3, "disagree": 0}, "on_each_pair's_order": {"agree": 0, "disagree": 0, "too_close_to_tell": 3}, "mean_difference": -0.0667, "mean_absolute_difference_as_percent_of_the_mean_size": 10.6, "mean_absolute_difference_in_changes_between_members_as_percent_of_their_mean_size": null}, "vdW-DF2 against r²SCAN+rVV10": {"on_each_member's_sign": {"agree": 2, "disagree": 0}, "on_each_pair's_order": {"agree": 0, "disagree": 0, "too_close_to_tell": 1}, "mean_difference": 0.11, "mean_absolute_difference_as_percent_of_the_mean_size": 14.9, "mean_absolute_difference_in_changes_between_members_as_percent_of_their_mean_size": null}}}]}